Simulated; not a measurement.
{"subject": "Segregation of P to the Σ17 (410)[001] symmetric tilt boundary of Cu (fcc)", "series": ["Guests at the Σ17 (410)[001] symmetric tilt boundary of Cu (fcc), in which the guest changes", "P at the grain boundaries of Cu (fcc), in which the boundary changes", "P at the Σ17 (410)[001] symmetric tilt boundary of fcc metals, in which the host changes"], "method": "Plane-wave PAW r²SCAN, at a cutoff of 450 eV, with no spin–orbit coupling, zero-point energy or entropy. The periodic cell has 162 sites and one guest for every 0.79 nm² of the boundary, 9.1 Å from its images. Its size is fixed, and its second boundary, whose atoms are held, is 12.0 Å away. The learned potential PET-MAD proposed forms at the boundary from 64 starts. r²SCAN relaxed 7 of those forms, mostly the likeliest to be lowest. The perfect crystal, in a cell of 108 sites, was searched likewise. The starts had the guest both on sites and in holes, and an atom that it replaces goes to the perfect crystal. A guest beside a vacancy wasn't tried, and a large one may lie lower there. Relaxations ran to 0.015 eV/Å, looser than the program's default, on 4 k-points with a Gaussian smearing of 0.25 eV. Each energy is a single point on 32 k-points, at a smearing of 0.15 eV, with a search for lower electronic states, extrapolated to no smearing. In those the program solves a few k-points and interpolates to the rest, which isn't its default, and the search's trials take a coarser mesh. The other cells' meshes are about as dense. The other methods are such single points on r²SCAN's lowest structures, scaled to their own volume of Cu: PBEsol (360 eV, lengths × 0.9964) and RPBE (360 eV, lengths × 1.0269). Neighbours are an element's atoms up to 1.25 times as far as its nearest. A segregation energy is a form's energy less that of the guest's lowest form in the perfect crystal, so a negative one means that the boundary binds it. Whether the guest would dissolve or precipitate isn't tested.", "known_errors": "In our tests on 14 cases in metals, twice the area moved the lowest segregation energy by 0.04 eV on average (6% of the mean size, and at most 0.20 eV), and the change in the work of separation by 0.05 eV on average (5% of the mean size, and at most 0.39 eV). Harder searches on other potentials found a form over 0.05 eV lower, in the bulk or at the boundary, in none of 40 random cases, and on the faces in 1 of 40.", "lab_check": "This sort missed its lab check, of segregation energies in metals. Differences between guests' enthalpies in one metal were off by 0.43 eV, or 139% of their measured size. The median of three of our higher-energy boundaries stood for a polycrystal. Ours is the lowest site's energy at 0 K, while a measurement is made hot, and averages over many sites.", "clean_boundary": {"method": "r²SCAN", "crystal": "fcc", "sigma": 17, "disorientation_deg": 28.07, "energy_J_m2": 0.984, "excess_volume_A": 0.25, "work_of_separation_J_m2": 2.79, "roomiest_hole_radius_A": 2.03, "roomiest_hole_radius_in_the_bulk_A": 1.79, "repeat_in_coincidence_cells": 1, "found_by": "A search of 1,750 trials on interatomic potentials, ranked by the learned PET-MAD, varied the grains' slide, the boundary's number of atoms and its repeat, at the crystal's composition. r²SCAN relaxed the lowest candidates, and this is the lowest of those that ended soundly, or the simplest that ties with it."}, "in_the_perfect_crystal": [{"form": "in place of Cu", "r²SCAN": {"site_without_the_guest": {"neighbours": "12 Cu at a mean 2.53 Å", "Voronoi_volume_A3": 11.4}, "guest_to_neighbours_A": {"Cu": [2.53, 2.53, 2.53, 2.53, 2.53, 2.53, 2.53, 2.53, 2.53, 2.53, 2.53, 2.53]}, "guest_Voronoi_volume_A3": 11.4, "largest_move_of_the_host_A": 0.03, "guest_Bader_charge_e": -0.57}}], "at_the_boundary": [{"form": "in place of Cu, 1.1 Å from the plane", "such_places_per_nm2": 7.59, "r²SCAN": {"site_without_the_guest": {"neighbours": "10 Cu at a mean 2.48 Å", "Voronoi_volume_A3": 11.9}, "guest_to_neighbours_A": {"Cu": [2.25, 2.33, 2.35, 2.35, 2.37, 2.38, 2.51, 2.51]}, "guest_Voronoi_volume_A3": 11.6, "largest_move_of_the_host_A": 0.16, "guest_Bader_charge_e": -0.56, "segregation_energy_eV": -0.79}}, {"form": "in place of Cu, on the plane (the tightest site)", "such_places_per_nm2": 3.79, "r²SCAN": {"site_without_the_guest": {"neighbours": "10 Cu at a mean 2.42 Å", "Voronoi_volume_A3": 10.8}, "guest_to_neighbours_A": {"Cu": [2.32, 2.32, 2.34, 2.34, 2.34, 2.35, 2.42, 2.43, 2.56, 2.56]}, "guest_Voronoi_volume_A3": 10.4, "largest_move_of_the_host_A": 0.06, "guest_Bader_charge_e": -0.59, "segregation_energy_eV": -0.72}}, {"form": "interstitial, on the plane", "such_places_per_nm2": 3.79, "r²SCAN": {"nearest_site_of_the_clean_cell_A": 1.94, "guest_to_neighbours_A": {"Cu": [2.25, 2.25, 2.27, 2.29, 2.29, 2.3, 2.3, 2.47, 2.48, 2.81]}, "guest_Voronoi_volume_A3": 9.8, "largest_move_of_the_host_A": 0.32, "guest_Bader_charge_e": -0.57, "segregation_energy_eV": -0.51}}, {"form": "on a site of Cu, whose atom it has pushed into a hole, 1.1 Å from the plane", "such_places_per_nm2": 7.59, "r²SCAN": {"site_without_the_guest": {"neighbours": "10 Cu at a mean 2.48 Å", "Voronoi_volume_A3": 11.9}, "guest_to_neighbours_A": {"Cu": [2.27, 2.29, 2.29, 2.3, 2.38, 2.39, 2.46, 2.54, 2.6]}, "guest_Voronoi_volume_A3": 11.1, "largest_move_of_the_host_but_for_the_pushed_atom_A": 0.61, "guest_Bader_charge_e": -0.55, "segregation_energy_eV": -0.5}}, {"form": "interstitial, 1.2 Å from the plane", "such_places_per_nm2": 7.59, "r²SCAN": {"nearest_site_of_the_clean_cell_A": 1.25, "guest_to_neighbours_A": {"Cu": [2.12, 2.25, 2.25, 2.25, 2.26, 2.45, 2.46, 2.65, 2.65]}, "guest_Voronoi_volume_A3": 10.4, "largest_move_of_the_host_A": 0.88, "guest_Bader_charge_e": -0.53, "segregation_energy_eV": -0.36}}, {"form": "in place of Cu, 2.2 Å from the plane", "such_places_per_nm2": 7.59, "r²SCAN": {"site_without_the_guest": {"neighbours": "12 Cu at a mean 2.58 Å", "Voronoi_volume_A3": 11.9}, "guest_to_neighbours_A": {"Cu": [2.32, 2.39, 2.39, 2.46, 2.49, 2.49, 2.49, 2.52, 2.52, 2.6]}, "guest_Voronoi_volume_A3": 11.6, "largest_move_of_the_host_A": 0.32, "guest_Bader_charge_e": -0.57, "segregation_energy_eV": -0.32}}, {"form": "in place of Cu, 0.7 Å from the plane (the roomiest site)", "such_places_per_nm2": 3.79, "r²SCAN": {"site_without_the_guest": {"neighbours": "14 Cu at a mean 2.78 Å", "Voronoi_volume_A3": 14.5}, "guest_off_that_site_A": 0.74, "guest_to_neighbours_A": {"Cu": [2.43, 2.44, 2.44, 2.46, 2.46, 2.46, 2.5, 2.51]}, "guest_Voronoi_volume_A3": 13.8, "largest_move_of_the_host_A": 0.12, "guest_Bader_charge_e": -0.53, "segregation_energy_eV": 0.0}}], "lowest_form": {"segregation_energy_eV": {"r²SCAN": -0.79, "PBEsol": -0.72, "RPBE": -0.67}, "agreement": "The methods agree on the sign. In r²SCAN, PBEsol and RPBE the boundary binds the guest. They span 0.12 eV, or 15% of the largest."}, "cohesion": {"method": "The cell is parted at the weakest cut that was found for the clean boundary (others may be as weak) by 13 Å of vacuum, with a dipole correction, and relaxed. The change in the work of separation is the guest's energy on the faces less that in its lowest form at the boundary (Rice and Wang's measure), so a positive one strengthens it and a negative one embrittles it. This is ideal brittle parting, with no plasticity, and it matters only as far as the guest gathers there. r²SCAN relaxed 3 of the potential's forms on the faces.", "lab_check": "This sort passed its lab check, of the sign of a guest's effect on cohesion in metals. Most of those measurements are loose, and the size of the change is unchecked.", "with_the_guest_in_its_lowest_form_on_or_just_under_either_face": {"form": "added, 0.3 Å beyond the outermost plane of a face", "r²SCAN": {"guest_to_neighbours_A": {"Cu": [2.34, 2.34, 2.35, 2.39, 2.39, 2.39]}, "largest_move_of_the_host_A": 0.18, "guest_Bader_charge_e": -0.56, "change_in_work_function_eV": 0.19, "segregation_energy_eV": -1.61}, "change_in_work_of_separation_eV_per_guest": {"r²SCAN": -0.83, "PBEsol": -0.72, "RPBE": -0.66}, "at_this_coverage": {"r²SCAN": {"J_m2": -0.17, "percent_of_the_clean_work": -6.0}}, "agreement": "The methods agree on the sign. In r²SCAN, PBEsol and RPBE it lowers the work of separation of the boundary. They span 0.17 eV, or 20% of the largest."}, "with_the_guest_left_where_that_cut_finds_it": {"form": "0.3 Å beyond the outermost plane of a face, with one Cu site left empty on the other face", "r²SCAN": {"site_without_the_guest": {"neighbours": "6 Cu at a mean 2.46 Å"}, "guest_to_neighbours_A": {"Cu": [2.34, 2.34, 2.35, 2.39, 2.39, 2.39]}, "largest_move_of_the_host_A": 0.18, "guest_Bader_charge_e": -0.56, "change_in_work_function_eV": 0.19, "segregation_energy_eV": -1.59}, "change_in_work_of_separation_eV_per_guest": {"r²SCAN": -0.8, "PBEsol": -0.69, "RPBE": -0.65}, "at_this_coverage": {"r²SCAN": {"J_m2": -0.16, "percent_of_the_clean_work": -5.8}}, "agreement": "The methods agree on the sign. In r²SCAN, PBEsol and RPBE it lowers the work of this parting, which isn't the easiest. They span 0.15 eV, or 19% of the largest."}}, "structure": {"about": "The lowest form at the boundary, relaxed in r²SCAN, in Å, from the guest outwards. The boundary is normal to z.", "cell": [[5.363, -7.371, 0.0], [5.363, 7.371, 0.0], [0.0, 0.0, 23.923]], "atoms": "P 0.00 0.00 0.00; Cu 0.00 -0.14 2.25; Cu 0.00 -2.16 -0.88; Cu 1.78 -0.49 -1.45; Cu -1.79 -0.49 -1.45; Cu -0.01 2.03 1.22; Cu 0.00 1.34 -1.97; Cu 1.81 1.71 -0.29; Cu -1.82 1.71 -0.29; Cu 1.88 -1.72 1.30; Cu -1.88 -1.72 1.32; Cu 0.00 -0.90 -3.22; Cu 0.00 3.57 -0.61; Cu 3.65 -0.07 0.10; Cu -3.66 -0.07 0.10; Cu 1.79 1.70 2.77; Cu -1.80 1.70 2.77; Cu 0.00 -3.52 1.27; Cu 0.00 -2.22 3.46; Cu 1.79 0.86 -3.65; Cu -1.80 0.86 -3.65; Cu 1.78 -2.60 -2.78; Cu -1.79 -2.60 -2.77; Cu -1.79 -3.81 -0.60; Cu 1.78 -3.81 -0.60; Cu 1.79 3.07 -2.37; Cu -1.80 3.07 -2.37; Cu 3.58 1.32 -1.97; Cu -3.59 1.32 -1.97; Cu 3.57 -2.20 -0.95; Cu -3.58 -2.20 -0.95; Cu 3.58 -0.07 2.40; Cu -3.59 -0.07 2.40; Cu 3.59 2.07 1.25; Cu -3.59 2.06 1.25; Cu 1.76 -0.52 3.95; Cu -1.77 -0.52 3.94; Cu 1.77 3.83 1.24; Cu -1.77 3.83 1.24; Cu -0.01 1.27 4.40; Cu -0.01 3.52 3.09; Cu 3.55 -0.89 -3.19; Cu -3.56 -0.89 -3.19; Cu -0.01 2.61 -4.11; Cu 0.00 -4.28 -2.36; Cu 1.79 -3.83 3.10; Cu -1.80 -3.83 3.10; Cu -0.01 0.42 -5.37; Cu 1.78 -1.31 -4.94; Cu -1.80 -1.31 -4.94; Cu 3.58 -2.21 3.43; Cu -3.59 -2.22 3.43; Cu -0.01 -3.03 -4.54; Cu -0.01 4.75 -2.79; Cu 0.00 -5.64 -0.31; Cu -0.01 -0.91 5.68; Cu 0.00 5.70 1.31; Cu 3.56 1.31 4.45; Cu -3.57 1.30 4.45; Cu 1.77 3.04 4.85; Cu -1.79 3.04 4.85; Cu 1.79 -2.63 5.27; Cu -1.80 -2.63 5.27; Cu 0.00 -5.67 2.79; Cu 1.77 0.84 6.13; Cu -1.79 0.84 6.13; Cu 3.57 0.42 -5.37; Cu 1.78 2.16 -5.83; Cu -3.58 0.42 -5.37; Cu -1.80 2.16 -5.83; Cu 0.00 -4.32 4.86; Cu 1.78 4.34 -4.54; Cu -1.80 4.34 -4.54; Cu 1.78 -4.75 -4.11; Cu -1.79 -4.75 -4.11; Cu 3.56 -0.91 5.67; Cu -3.57 -0.91 5.67; Cu -0.01 -1.74 -6.70; Cu 0.00 6.87 -1.54; Cu -0.01 2.58 6.58; Cu -0.01 4.74 5.26; Cu 1.78 -0.04 -7.11; Cu -1.80 -0.04 -7.11; Cu 1.78 -3.46 -6.29; Cu -1.80 -3.46 -6.29; Cu -0.01 3.91 -6.28; Cu 0.00 -6.50 -3.66; Cu -0.01 -3.05 7.02; Cu -0.01 1.70 -7.52; Cu 1.78 -1.33 7.43; Cu -1.80 -1.33 7.43; Cu 3.57 -1.74 -6.69; Cu -3.59 -1.74 -6.69; Cu -0.01 6.06 -4.93; Cu -0.01 -5.21 -5.83; Cu -0.01 0.40 7.85; Cu -0.01 6.86 3.99; Cu 1.78 -4.78 6.59; Cu -1.80 -4.78 6.59; Cu 1.77 4.32 7.02; Cu -1.79 4.32 7.02; Cu 3.56 1.70 -7.52; Cu -3.59 1.70 -7.52; Cu 3.56 0.40 7.85; Cu -3.58 0.40 7.85; Cu 1.77 2.15 8.30; Cu -1.80 2.15 8.30; Cu -0.01 -3.86 -7.99; Cu -0.01 -0.54 -8.87; Cu 1.77 3.52 -7.99; Cu -1.80 3.51 -7.99; Cu -0.01 -6.52 6.14; Cu 1.78 -2.15 -8.53; Cu -1.80 -2.15 -8.52; Cu -0.01 -1.75 9.18; Cu 1.77 1.30 -9.19; Cu -1.80 1.30 -9.19; Cu -0.01 6.05 7.42; Cu 3.56 -0.54 -8.87; Cu -3.59 -0.54 -8.87; Cu -0.01 3.90 8.76; Cu 1.78 -3.47 8.76; Cu -1.80 -3.47 8.76; Cu 1.78 -0.05 9.59; Cu -1.80 -0.05 9.59; Cu -0.01 -5.22 8.30; Cu -0.02 5.22 -8.52; Cu 3.56 -1.75 9.18; Cu -3.59 -1.75 9.18; Cu -0.01 3.08 -9.57; Cu -0.01 1.69 10.00; Cu -0.01 7.33 -7.10; Cu 1.77 -4.29 -9.57; Cu -1.80 -4.29 -9.57; Cu 3.56 1.69 10.00; Cu -3.59 1.69 10.00; Cu -0.01 0.94 -10.72; Cu 1.77 -0.86 -10.72; Cu -1.80 -0.86 -10.72; Cu -0.01 -6.07 -9.19; Cu -0.01 -2.71 -10.72; Cu -0.01 -3.86 10.46; Cu 1.77 3.51 10.46; Cu -1.80 3.51 10.46; Cu 3.56 0.94 -10.72; Cu -3.59 0.94 -10.72; Cu 1.77 -2.16 11.01; Cu -1.80 -2.16 11.01; Cu -0.01 -0.54 11.35; Cu 1.77 4.66 -10.72; Cu -1.80 4.66 -10.72; Cu 1.77 1.30 11.67; Cu -1.80 1.30 11.67; Cu 3.56 -0.54 11.35; Cu -3.59 -0.54 11.35; Cu -0.01 7.32 9.58; Cu -0.01 5.21 11.00; Cu -0.01 3.08 -11.87; Cu -0.01 6.51 -10.72; Cu 1.77 -4.29 -11.87; Cu -1.80 -4.29 -11.87; Cu -0.01 -6.07 11.67"}, "run_times": ["relaxations with the learned potential PET-MAD, which propose the guest's sites, 3 runs (108 to 162 atoms): 177 to 569 s each on 16 vCPUs (AMD EPYC).", "r²SCAN relaxation, 15 runs (108 to 163 atoms): 95 to 1,300 s each on 8 vCPUs (AMD EPYC, AMD EPYC 9755, Intel Xeon).", "r²SCAN single point, with a search for lower electronic states, in the DFT code, 8 runs (108 to 163 atoms): 354 to 2,424 s each on 16 vCPUs (AMD EPYC, AMD EPYC 9755, Intel Xeon).", "r²SCAN single point, with a search for lower electronic states, in the DFT code, 3 runs (108 to 162 atoms): 32 to 83 s each on one H200.", "PBEsol stresses of the perfect crystal, for its lattice, in the DFT code (1 atoms): 4 s on 16 vCPUs (AMD EPYC).", "PBEsol single point, with a search for lower electronic states, in the DFT code, 2 runs (108 atoms): 319 to 472 s each on 8 vCPUs (AMD EPYC).", "RPBE stresses of the perfect crystal, for its lattice, in the DFT code (1 atoms): 5 s on 16 vCPUs (AMD EPYC).", "RPBE single point, with a search for lower electronic states, in the DFT code, 2 runs (108 atoms): 466 to 474 s each on 8 vCPUs (AMD EPYC).", "PBEsol single point, with a search for lower electronic states, in the DFT code, 3 runs (162 to 163 atoms): 26 to 33 s each on one H100.", "PBEsol single point, with a search for lower electronic states, in the DFT code (162 atoms): 546 s on 16 vCPUs (AMD EPYC).", "RPBE single point, with a search for lower electronic states, in the DFT code, 3 runs (162 to 163 atoms): 32 to 34 s each on one H100.", "RPBE single point, with a search for lower electronic states, in the DFT code (162 atoms): 647 s on 16 vCPUs (Intel Xeon).", "r²SCAN relaxation (162 atoms): 13 s on one H200.", "r²SCAN relaxation, 4 runs (162 to 163 atoms): 12 to 17 s each on one H100.", "r²SCAN single point, with a search for lower electronic states, in the DFT code, 2 runs (162 to 163 atoms): 74 to 75 s each on one H100.", "PBEsol single point, with a search for lower electronic states, in the DFT code (162 atoms): 30 s on one H200.", "RPBE single point, with a search for lower electronic states, in the DFT code (162 atoms): 32 s on one H200."]}